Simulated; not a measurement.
{"property": "cleavage with guests", "host": "GaN", "host_structure": "wurtzite", "plane": "(0 0 0 1)", "guest": "H between sites", "coverage": "11.37 per nm², which is 1 in 1 of the plane's own cells", "series": ["The cleavage of wurtzite GaN on (0 0 0 1), with guests between sites, 1 in 1 cell", "The cleavage of wurtzite GaN on (0 0 0 1), with H between sites"], "definition": "The guests lie in an ordered sheet at the cut. The work of separation is the energy to part the crystal at a cut, per unit area, and so is the sum of the two new faces' energies. The rigid one moves the two sides apart with no atom relaxed, and the traction is its slope with the opening. The relaxed work's change for each guest is the guest's energy on the new face less that in the crystal, which is the segregation energy in Rice and Wang's theory of embrittlement. A negative one weakens the crystal. The number of guests is fixed, as in a fast fracture, and every cell is neutral. The relaxed work takes them from their lowest form in the crystal to their lowest on a face, and the rigid one parts the crystal as it has relaxed around them. The rigid values are those of one cut. The cut one layer further along, or one that leaves the guests on the other half, can be weaker. Other defects of the same atoms in the crystal, such as a guest on a host atom's site, with that atom pushed out, weren't searched, and may be lower. The z axis is the plane's normal, so a slab's upper face is (0 0 0 1).", "method": "r²SCAN in VASP 6.6.1 (a patched build), on 12 sites that are 15.6 Å thick, in a cell of 3.19 × 3.19 Å at 60°, with about 12.5 Å of vacuum once they're apart. The learned potential PET-MAD ranked the plane's cuts, of which r²SCAN's lowest was taken, and searched the clean faces for a reconstruction in this cell. It then relaxed the guest from a grid over the faces and from just under them, and from the crystal's empty spheres and bonds near the cut, in 187 relaxations. r²SCAN relaxed the lowest forms, and every value and structure here is DFT's. In the crystal the plane's lattice and the cell's lean were held, and its height relaxed on the coarser mesh, so the traction at no opening isn't quite zero. Moments were tried with the guest in the crystal and on a face. Proposed forms in which a layer peels off were left out, since in a metastable crystal they begin another phase. So were clean faces on which the search's heat or hard shakes had put an atom on another element's site, or sunk one metal below another, which takes diffusion. The slab's middle, with 4 of its atoms, was held as in the crystal. The rest was relaxed on 48 k-points, and the energy is on 108 k-points, with Gaussian smearing of 0.1 eV and, where its faces differ, a dipole correction. A relaxation had that only if the slab has a gap and its two vacuum levels differ by over 1 eV. The closed cell has the same points in the plane, and its cut was opened by lengthening its third vector, with fewer points along that as it opens. All values are from plane waves to 600 eV and the PAW datasets Ga_h, N_GW_new and H_GW. Stresses were corrected for the basis's Pulay stress. Moments, parallel on each face, were tried on the atoms that lose bonds, in the rigid cut and in any low slab with a gap under 0.6 eV. A magnetic state is given if it's over 4 meV lower, so where moments are just setting in, a traction can be too high by a few per cent of the peak. PBEsol and r²SCAN+rVV10 repeated the key energies, and the traction at r²SCAN's peak, as single points on its structures, strained to their own lattices, but for r²SCAN+rVV10, which is on r²SCAN's. HSE06 repeated the relaxed work on the unstrained structures and 25 k-points, with r²SCAN's change to the finer mesh added. The other functionals had the starting moments of r²SCAN's magnetic states, and tried no others. Bader's charges are from critic2. Neighbours are listed out to 2.38 Å, or to 1.22 times the nearest one's distance if that is more, and gaps are those on the k-mesh. There is no spin–orbit coupling, zero-point motion or temperature.", "known_errors": "Values of this sort haven't been checked against measurements. In a few tests, a finer k-mesh, a thicker slab or single points in a second code, our DFT code, moved a guest's change in the relaxed work by about 0.01 eV, or under 1% of its cell's work. A harder search of 9 random cases moved none by over 0.01 eV. Those forms are included, but a face, or a guest on a site, may have a lower one too. The changes in the rigid work and the traction depend far more on the guest's form, and on how it lies to the cut: with N in AlN, two equally low forms give the first as 0.0 and −1.0 eV. ", "doubts": ["Some of these results are doubtful; see the notes after them."], "change_in_the_relaxed_work_eV_per_guest": {"r2SCAN": -2.9, "PBEsol": -2.88, "r2SCAN+rVV10": -3.0, "HSE06": -3.03}, "agreement_on_that_change": "The methods agree on the sign. They span 0.15 eV, or 5% of their mean size.", "change_in_the_relaxed_work_percent": {"r2SCAN": -86.4, "PBEsol": -87.2, "r2SCAN+rVV10": -83.8, "HSE06": -87.1}, "change_in_the_rigid_work_eV_per_guest": {"r2SCAN": -3.17, "PBEsol": -3.13, "r2SCAN+rVV10": -3.23}, "change_in_the_peak_traction_percent": {"r2SCAN": -91.7, "PBEsol": -92.1, "r2SCAN+rVV10": -91.0}, "agreement_on_the_traction's_change": "The methods agree on the sign. They span 1.1 percentage points, or 1% of their mean size.", "relaxed_work_of_separation_J_per_m2": {"with_guests": {"r2SCAN": 0.833, "PBEsol": 0.768, "r2SCAN+rVV10": 1.06, "HSE06": 0.817}, "clean": {"r2SCAN": 6.12, "PBEsol": 6.02, "r2SCAN+rVV10": 6.53, "HSE06": 6.33}}, "peak_traction_GPa": {"with_guests": {"r2SCAN": 3.75, "PBEsol": 3.39, "r2SCAN+rVV10": 4.18}, "clean": {"r2SCAN": 45.1, "PBEsol": 43.0, "r2SCAN+rVV10": 46.2}}, "cut": {"bonds_broken_in_the_cell": "1 Ga–N of 1.96 Å", "outermost_atoms": "1 Ga on the upper face and 1 N on the lower", "gap_between_its_atomic_planes_ang": 1.96}, "perfect_crystal_r2SCAN": {"space_group": "P6_3mc (186)", "conventional_cell_to_which_the_indices_refer": {"a_ang": 3.187, "c_ang": 5.192, "gamma": 120.0}, "gap_eV": 2.31, "atoms": [{"element": "N", "neighbours_ang": "4 Ga at 1.950", "bader_charge_e": -1.63}, {"element": "Ga", "neighbours_ang": "4 N at 1.950", "bader_charge_e": 1.63}]}, "guest_in_the_crystal_r2SCAN": {"distance_from_the_cut's_middle_ang": 0.78, "neighbours_ang": "1 N at 1.044", "bader_charge_e": 0.38, "moment_muB": 0.0, "expansion_along_the_normal_on_the_coarser_mesh_ang": 1.73, "gap_eV": 0.0, "starts_on_the_coarser_mesh": [{"start": "one of the search's", "energy_eV": 0.06, "distance_from_the_cut's_middle_ang": 0.93, "neighbours_ang": "1 N at 1.035"}, {"start": "a trial of moments on every atom", "ended": "as the one given"}, {"start": "the largest empty sphere, with a moment", "energy_eV": 1.58, "distance_from_the_cut's_middle_ang": 0.19, "neighbours_ang": "3 Ga at 2.027, 3 N at 2.215, 3 N at 2.412", "moment_muB": 0.3}, {"start": "a shake of the best", "energy_eV": 0.0}], "structure": {"cell_ang": [[3.187, 0.0, 0.0], [1.594, 2.76, 0.0], [0.0, 0.0, 17.304]], "atoms_ang": ["N -1.577 0.923 1.801", "Ga -1.577 -0.917 2.405", "N -1.577 -0.917 4.340", "Ga -1.577 0.923 5.009", "N -1.577 0.923 6.945", "Ga -1.577 -0.917 7.610", "N -1.577 -0.917 9.548", "Ga -1.577 0.923 10.213", "N -1.577 0.923 12.151", "Ga -1.577 -0.917 12.816", "N -1.577 -0.917 14.759", "Ga -1.577 0.923 15.454", "H -1.577 0.923 0.757"]}}, "guest_on_a_face_r2SCAN": {"face": "lower", "height_over_the_host's_outermost_atom_ang": 1.03, "neighbours_ang": "1 N at 1.026", "bader_charge_e": 0.34, "moment_muB": 0.0, "slab_gap_eV": 0.0, "work_function_eV": {"upper_face": 4.46, "lower_face": 2.2}, "moment_muB_per_cell": 0.66, "starts_on_the_coarser_mesh": [{"start": "one of the search's", "ended": "as the one given"}, {"start": "a shake of the best", "energy_eV": 0.0}, {"start": "the parted crystal", "energy_eV": 0.0}], "structure": {"cell_ang": [[3.187, 0.0, 0.0], [1.594, 2.76, 0.0], [0.0, 0.0, 26.1]], "atoms_ang": ["N -1.594 2.762 6.262", "Ga -1.594 -0.919 6.897", "N -1.594 -0.919 8.823", "Ga -1.594 0.921 9.503", "N -1.594 0.921 11.442", "Ga -1.594 -0.919 12.082", "N -1.594 -0.919 14.038", "Ga -1.594 0.921 14.678", "N -1.594 0.921 16.620", "Ga -1.594 -0.919 17.285", "N -1.594 -0.919 19.233", "Ga -1.594 0.921 19.923", "H 1.594 2.762 5.236"]}}, "clean_slab_r2SCAN": {"slab_gap_eV": 0.0, "work_function_eV": {"upper_face": 4.23, "lower_face": 5.58}, "moment_muB_per_cell": 1.3, "largest_move_from_the_crystal's_sites_ang": 0.18}, "rigid_opening_with_guests_r2SCAN": {"columns": ["opening_ang", "energy_J_per_m2", "traction_GPa", "gap_eV", "largest_moment_muB"], "rows": ["0 | 0.0 | -0.18 | 0.0 | 0.16", "0.25 | 0.024 | 2.14 | 0.0 | 0.14", "0.45 | 0.071 | 3.08 | 0.0 | 0.14", "0.65 | 0.132 | 3.16 | 0.0 | 0.13", "0.9 | 0.217 | 3.68 | 0.0 | 0.13", "1.01 | 0.259 | 3.75 | 0.0 | 0.13", "1.4 | 0.387 | 2.98 | 0.0 | 0.13", "2.2 | 0.577 | 2.01 | 0.0 | 0.13", "apart | 0.851 | – | 0.0 | 0.15"]}, "rigid_opening_clean_r2SCAN": {"columns": ["opening_ang", "energy_J_per_m2", "traction_GPa", "gap_eV", "largest_moment_muB"], "rows": ["0 | 0.0 | -0.03 | 2.31 | –", "0.25 | 0.55 | 37.0 | 1.8 | –", "0.45 | 1.382 | 44.9 | 1.2 | –", "0.53 | 1.74 | 45.1 | 0.96 | –", "0.65 | 2.276 | 44.6 | 0.63 | –", "0.9 | 3.328 | 39.1 | 0.0 | –", "1.4 | 4.967 | 26.0 | 0.0 | –", "2.2 | 6.128 | 7.45 | 0.0 | 0.39", "apart | 6.632 | – | 0.0 | 0.47"]}, "notes_on_the_results": {"doubts": ["From either of two starts, a single point for PBEsol's value kept under half the moments of the state that it repeats, so it may be another magnetic state's.", "HSE06 ended with another total moment than r²SCAN's, so its value may be another state's.", "The clean slab's relaxation reaches its held middle, whose bonds changed by up to 1.4% and whose forces reach 0.7 eV/Å. So a thicker slab may give a lower work.", "The clean slab relaxed without the dipole correction, though its faces' levels differ by 1.4 eV. With it its ions would move a little, and those levels with them.", "The cut's two faces differ, and charge or a field can pass between them through so thin a slab. The work may then depend on its thickness. The rigid cut has no gap, as is usual for a polar cut, whose work may be much lower with a stepped cut in a larger cell than was searched.", "The guests by themselves part the crystal by 1.7 Å, so the work is only what is left of it. A work under about 0.02 J/m², or a traction under about 0.5 GPa, is within its error of zero."]}, "run_times": ["r²SCAN relaxation of the crystal, in VASP (4 atoms): 266 s on 16 vCPUs (AMD EPYC).", "a search of cuts and their faces on the learned potential PET-MAD (12 atoms): 122 s on 16 vCPUs (AMD EPYC).", "r²SCAN relaxation of a slab, in VASP, 5 runs (12 to 13 atoms): 347 to 506 s each on 16 vCPUs (AMD EPYC, Intel Xeon).", "r²SCAN relaxation of a slab, from a shake, in VASP, 2 runs (12 to 13 atoms): 1,756 to 5,305 s each on 16 vCPUs (AMD EPYC).", "a search of faces in a wider cell on the learned potential PET-MAD (12 atoms): 182 s on 16 vCPUs (AMD EPYC).", "r²SCAN trial of moments, in VASP, 3 runs (12 to 13 atoms): 371 to 1,194 s each on 16 vCPUs (AMD EPYC, Intel Xeon).", "a search of a guest's sites on the learned potential PET-MAD (12 atoms): 72 s on 16 vCPUs (AMD EPYC).", "r²SCAN single point of the closed cell, in VASP, 6 runs (12 to 13 atoms): 32 to 290 s each on 16 vCPUs (AMD EPYC, Intel Xeon).", "r²SCAN single point of a slab, in VASP, 7 runs (12 to 13 atoms): 184 to 1,008 s each on 16 vCPUs (AMD EPYC, Intel Xeon).", "r²SCAN single point of a partly opened cut, in VASP, 21 runs (12 to 13 atoms): 97 to 2,329 s each on 16 vCPUs (AMD EPYC, Intel Xeon).", "PBEsol relaxation of the crystal, in VASP (4 atoms): 34 s on 16 vCPUs (AMD EPYC).", "PBEsol single point of the closed cell, in VASP, 3 runs (12 to 13 atoms): 47 to 169 s each on 16 vCPUs (AMD EPYC).", "PBEsol single point of a slab, in VASP, 6 runs (12 to 13 atoms): 147 to 483 s each on 16 vCPUs (AMD EPYC, Intel Xeon).", "PBEsol single point of a partly opened cut, in VASP, 3 runs (12 to 13 atoms): 39 to 152 s each on 16 vCPUs (AMD EPYC, Intel Xeon).", "r²SCAN+rVV10 single point of the closed cell, in VASP, 2 runs (12 to 13 atoms): 116 to 284 s each on 16 vCPUs (AMD EPYC).", "r²SCAN+rVV10 single point of a slab, in VASP, 4 runs (12 to 13 atoms): 353 to 1,189 s each on 16 vCPUs (AMD EPYC, Intel Xeon).", "r²SCAN+rVV10 single point of a partly opened cut, in VASP, 3 runs (12 to 13 atoms): 195 to 775 s each on 16 vCPUs (AMD EPYC).", "HSE06 single point of the closed cell, in VASP, 3 runs (12 to 13 atoms): 348 to 726 s each on 32 vCPUs (AMD EPYC).", "HSE06 single point of a slab, in VASP, 3 runs (12 to 13 atoms): 614 to 2,361 s each on 32 vCPUs (AMD EPYC, Intel Xeon).", "a search of a guest's sites under the faces on the learned potential PET-MAD (12 atoms): 37 s on 16 vCPUs (AMD EPYC).", "a search of a guest's sites in the crystal on the learned potential PET-MAD (12 atoms): 48 s on 16 vCPUs (Intel Xeon).", "r²SCAN relaxation of the crystal with its guest, in VASP, 3 runs (13 atoms): 344 to 529 s each on 16 vCPUs (AMD EPYC, Intel Xeon).", "r²SCAN relaxation of the crystal with its guest, from a shake, in VASP (13 atoms): 1,322 s on 16 vCPUs (AMD EPYC)."]}